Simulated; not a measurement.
{"formula": "RuOF3", "space_group": "P2_12_12_1", "property": "Bader charges", "method": {"name": "r²SCAN, with Bader's analysis of the density", "program": "our DFT code", "known_error": "In our tests on over 100 crystals, our DFT code's and VASP's mean charges of an element differed by 0.01 e in the median, and by about 0.3 e at most, in perchlorates, where our DFT code's match a calculation with all the electrons."}, "notes": ["Sites are numbered by element in the order of the structure's list, and are given only where an element's atoms differ by 0.05 e or more.", "A Bader charge is not an oxidation state: in a salt it's usually smaller, and in an alloy it also counts how the atoms share the space.", "Our own script averages the atoms' charges, and gives any maximum of the density on a bond between two like atoms of a non-metal or metalloid to those atoms.", "The remaining notes are on the crystal's structure and ground state.", "r²SCAN can choose the wrong magnetic order, or give one to a crystal that really has none."], "caution": "The crystal's structure or ground state is in some doubt; see the notes after the results.", "structure": {"cell": {"a": 4.95, "b": 5.409, "c": 8.999}, "sites": [["Ru", "4a", 0.1444, 0.1319, 0.1419], ["O", "4a", 0.0161, 0.4042, 0.2432], ["F", "4a", 0.0351, 0.8699, 0.7439], ["F", "4a", 0.18, 0.6361, 0.4956], ["F", "4a", 0.2221, 0.1111, 0.5179]], "relaxed_in": "r²SCAN", "starting_structure": "a guess, made by putting other elements into another crystal's structure, and relaxing or resizing it with learned potentials"}, "values": {"mean_charges_e": {"Ru": 2.37, "O": -0.74, "F": -0.55}, "charges_of_unlike_sites_e": {"F1": -0.5, "F2": -0.62, "F3": -0.52}, "mean_basin_volumes_Å3": {"Ru": 9.6, "O": 12.2, "F": 12.8}}, "ground_state": {"method": "r²SCAN", "program": "our DFT code", "energy_above_hull_meV_per_atom": 0, "magnetic_order": "antiferromagnetic"}, "notes_on_the_results": {"notes": ["The remaining notes are on the crystal's structure and ground state.", "Without a U, the gap in r²SCAN of a compound with moments on an open d shell can be several times too narrow.", "The ground state leaves out spin–orbit coupling, which is strong on Ru, and can change or remove the moments, and with them the order and any gap."]}, "run_times": {"this_property": ["Our DFT code, r²SCAN single point with Bader charges (20 atoms, 150 k-points, spin-polarised): 66 s on 16 vCPUs (AMD EPYC)."]}}